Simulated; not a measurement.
{"property": "local vibrational modes of a defect", "host": "wurtzite ZnO", "formula": "ZnO", "defect": "Na on a site of Zn paired with a vacancy of O", "symbol": "Na_Zn–v_O", "charge": "+1", "space_group_of_the_host": "P6_3mc", "series": ["Local modes of Na on a site of Zn paired with another defect, in wurtzite ZnO", "Local modes of Na_Zn–v_O in wurtzite ZnO, by charge", "Local modes of Na_Zn–v_O(+1) across hosts"], "method": "Every value is calculated by DFT, and not measured, in the plane-wave PAW program VASP 6.6.1, and is in the meta-GGA r²SCAN unless it's under another method's name. The cell has 72 sites, on the lattice of r²SCAN in our DFT code, with one mean-value k-point, a cutoff of 500 eV and the PAW files Na_pv, O_GW_new and Zn_GW. Its charge has a uniform background, and its forces no correction for that. Each run began with a rough one in PBEsol, from neutral atoms, whose mismatch in charge can set off a BRMIX warning there. The form and spin that it starts from were the lowest at this charge in HSE06, in a search of many sites, shapes and spins in our DFT code, on an earlier build, in which this charge is stable for some Fermi levels. That leaves out states whose carrier spreads into the host's bands. Such a search misses a lower form in about 4% of cases. r²SCAN relaxed that start, and moved the light atom (Na#1) by ±0.02 Å along three axes. The other force constants began as the perfect supercell's in r²SCAN, with guessed springs for new bonds. Those that a local mode needs were then calculated, by further moves along it, until at least 95% of it lay along calculated moves. That analysis is by our own code. To compare methods, the screened hybrid HSE06 and the GGAs PBEsol and RPBE were each set to relax the defect in that cell, and to move one light atom there along its stiffest axis. All keep that one lattice. Each method's own would change its values. There is no dispersion term, spin–orbit coupling, temperature or zero-point expansion of the lattice.", "lab_check": "For modes of heavier atoms, r²SCAN passed a check against 45 measured lines in semiconductors, with none in an oxide. It found no mode for one. Its harmonic values of the rest were 2.0% off on average and 9% at worst, and its changes between defects in one host were 8% off, with the right sign in 269 of the 270 that were over 3%. HSE06 was about 2% off, and PBEsol and RPBE 3 to 4% too low. Over both H and heavier atoms, 45 isotope shifts were 4.6% off. Most of the measured lines were read in abstracts, reviews and tables, and no mode in a gap of the host's bands was among them.", "known_error": "In 95 defects in oxides, nitrides and other crystals with wide gaps, a cell of about twice this size changed local modes by 0.5% on average and 2.6% at most, but for one that relaxed otherwise. A 2×2×2 k-mesh changed those of about 120 defects by 0.2% on average and 3% at most. Harder PAW files at 950 eV changed 115 defects' modes by 0.5% on average and 7% at most. Moving every atom changed three defects' by at most 0.2%. A mode near a band's edge can count as local in one cell and not in another, and one can be missed if it's weakly localised, above all in a gap, or if it lies mostly on a displaced neighbour. Under 1,000 cm⁻¹ HSE06's values, which come from its forces, are now and then rough. ", "definitions": "A local mode here lies outside the perfect crystal's phonon bands (over 1% above their top, or in a gap and 2.5% clear of them), and has at least 30% of its kinetic energy on the light atoms and their neighbours. The defect's other atoms may have modes of their own, which are given apart, and only where they were calculated and lie over 2% above the bands. The point group is that of the atoms within about 3 Å of the defect, to 0.05 Å. Modes that it makes degenerate are given as one, at their mean, since the cell's shape and its k-points can split them, and can lower the point group too. Wavenumbers are harmonic unless they're called anharmonic, and are for each element's commonest isotope. Whether a mode shows in infrared absorption or Raman scattering isn't calculated. A light atom's force constants and own wavenumbers are with every other atom held, along its three principal axes, and aren't lines of a spectrum. Its quartiles are those of the wavenumbers among which its kinetic energy along that axis is shared once all atoms move. Inside the host's bands these are rough, since they rest mostly on the perfect crystal's force constants, and are no sharp lines. A small v is a vacancy.", "structure_in_r²SCAN": {"shape": "One Na lies on a 4-fold site of Zn, with 3 O at 2.16 to 2.20 Å. A 4-fold site of O is empty, 1.81 Å from the Na.", "point_group": "C1, but within 0.15 Å of Cs", "atoms_Å": {"Na#1": "0.000 0.000 0.000", "O#2": "-1.835 -0.947 -0.639", "O#3": "-0.115 2.067 -0.636", "O#4": "-0.092 0.038 2.198"}, "largest_force_left_eV/Å": 0.009}, "electrons_in_r²SCAN": {"net_spin_μB": 0, "least_gap_within_one_spin_at_the_k_point_eV": 2.08, "energies_of_other_net_spins_above_it_unrelaxed_eV": {"2 μB": 2.09}}, "top_of_the_host's_phonon_bands_in_r²SCAN": "584 cm⁻¹, from the force constants of a perfect cell of 140 sites. Those lack the long-range field of the longest longitudinal optical waves, which may lie higher, or in a gap. Without that field a gap among the optical bands can also close, and a mode in it then isn't listed.", "local_modes": "In r²SCAN none was found about Na#1, whose motion is shared among the host's own modes, or only weakly localised.", "light_atoms_in_r²SCAN": [{"atom": "Na#1", "neighbours_Å": {"O#2": 2.162, "O#3": 2.166, "O#4": 2.2}, "principal_axes": [{"axis": "-0.51 -0.86 -0.01", "force_constant_eV/Å²": 6.86, "own_wavenumber_cm⁻¹": 285, "quartiles_cm⁻¹": [180, 250, 270]}, {"axis": "0.39 -0.24 0.89", "force_constant_eV/Å²": 5.87, "own_wavenumber_cm⁻¹": 263, "quartiles_cm⁻¹": [170, 230, 260]}, {"axis": "0.77 -0.45 -0.45", "force_constant_eV/Å²": 2.91, "own_wavenumber_cm⁻¹": 186, "quartiles_cm⁻¹": [130, 160, 210]}]}], "own_wavenumber_of_Na#1_along_its_stiffest_axis": {"by_method_cm⁻¹": {"r²SCAN": 285, "HSE06": 290, "PBEsol": 270, "RPBE": 274}, "methods'_range_as_%_of_their_mean": 7.0}, "bonds_by_method_Å": {"mean from Na#1 to O#2, O#3 and O#4": {"r²SCAN": 2.176, "HSE06": 2.167, "PBEsol": 2.186, "RPBE": 2.178}}, "host_crystal": {"primitive_cell_Å": ["3.2354 0.0000 0.0000", "-1.6177 2.8020 0.0000", "0.0000 0.0000 5.2115"], "supercell_matrices": {"72 sites": [[-1, -3, -1], [1, 3, -1], [3, 0, -1]]}}, "run_times": ["r²SCAN relaxation, force constants and local modes, in VASP, in the small cell (71 atoms): 1,425 s on 16 vCPUs (AMD EPYC).", "HSE06 relaxation and displacements, in VASP, in the small cell (71 atoms): 2,519 s on 32 vCPUs (AMD EPYC).", "PBEsol relaxation and displacements, in VASP, in the small cell (71 atoms): 416 s on 16 vCPUs (Intel Xeon).", "RPBE relaxation and displacements, in VASP, in the small cell (71 atoms): 456 s on 16 vCPUs (Intel Xeon).", "r²SCAN single point at another spin, in VASP, in the small cell (71 atoms): 223 s on 16 vCPUs (Intel Xeon)."]}